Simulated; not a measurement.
{"formula": "LuRuH4", "space_group": "Ama2", "property": "plasma frequency and Fermi velocity", "method": {"name": "r²SCAN", "program": "The DFT code and BoltzTraP2 26.3.1", "known_error": "In our tests on 28 metals, its plasma frequencies missed the measured ones by 13% in the median and were mostly too high, most of all in the magnets Fe and FeSn, at 1.7 and 2.6 times the measured."}, "notes": ["BoltzTraP2 interpolated the bands from 318 irreducible k-points. The sums over the Fermi surface are at 300 K, without spin–orbit coupling. The plasma frequency is Drude's, unscreened. All electrons are taken to have one mean free path λ, which isn't calculated. Correlations that make electrons heavier are left out."], "caution": "Some of these results are doubtful; see the notes after them.", "values": {"plasma_frequency_eV": 3.77, "rms_fermi_velocity_1e5_m_per_s": 6.75, "resistivity_times_mean_free_path_1e-16_ohm_m2": 24.5, "lowest_plasma_frequency_eV": 1.11, "highest_plasma_frequency_eV": 6.32, "resistivity_times_mean_free_path_along_best_axis_1e-16_ohm_m2": 8.76, "resistivity_times_mean_free_path_along_worst_axis_1e-16_ohm_m2": 257}, "structure": {"cell": {"a": 4.603, "b": 11.391, "c": 3.883}, "sites": [["Lu", "4b", 0.25, 0.1334, 0], ["Ru", "4b", 0.25, 0.4068, -0.007], ["H", "4a", 0, 0, 0.6819], ["H", "4b", 0.25, 0.4027, 0.5392], ["H", "8c", 0.01, 0.1946, 0.4807]], "relaxed_in": "r²SCAN", "starting_structure": "a guess, made by putting other elements into another crystal's structure, and relaxing or resizing it with learned potentials"}, "ground_state": {"method": "r²SCAN", "program": "dft", "energy_above_hull_meV_per_atom": 0, "magnetic_order": "none"}, "notes_on_the_results": {"notes": ["The plasma frequency is 6.32 eV along c, 1.19 along a and 1.11 along b, with a root mean square of 3.77. On their own k-mesh, these sums have 0.10 states per eV and atom at the Fermi level.", "The resistivity times λ is 8.76 × 10⁻¹⁶ Ω m² along c, 225 along a and 257 along b, with a harmonic mean of 24.5.", "Its free electrons move almost only along one direction. Such a metal often opens a gap by a Peierls distortion, which needs a larger cell or less symmetry than the relaxation allows."]}, "run_times": {"this_property": ["r²SCAN single point with band energies, 3 runs (12 atoms, 480 k-points): from 9 s (bands at 132 k-points) to 26 s (bands at 320 k-points) on 16 vCPUs (Intel Xeon), summing to 56 s.", "BoltzTraP2, band interpolation and Boltzmann transport, 2 runs (12 atoms, 2 bands): 4 s (132 irreducible k-points) and 6 s (318 irreducible k-points) on 4 vCPUs (AMD EPYC).", "Together these used 16 vCPU-minutes."]}}